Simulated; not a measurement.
{"material": "Fm-3m Au(111) on R-3c LaAlO₃(11-20)", "family": "metals on semiconductors and insulators", "design": {"substrate": "LaAlO3", "film": "Au", "fit": 1}, "method": "One abrupt interface between two stoichiometric slabs in vacuum, at 0 K, with the film strained to the substrate. Indices are on the axes of each space group's standard setting. Each crystal was relaxed beforehand in r²SCAN+rVV10 in VASP. The learned potential PET-MAD ranked its faces and endings, and with D3 chose the arrangement, and but for magnetic metals and some other magnets set the film's thinning and inner displacements and each slab's far face, which DFT holds as they are. r²SCAN+rVV10 in our DFT code (PAW, 480 eV, dipole correction) relaxed up to 6 Å on each side of the interface, and the same atoms of each slab alone, for up to three pairs of endings. The values are those of the pair with the highest work of separation less the cost of its two cuts, which is the potential's less what the bare slabs gain in DFT. Band edges are those of the unstrained bulk crystals in HSE06, plus any spin–orbit shift from r²SCAN in VASP, lined up by the atoms' potentials in each slab's middle, and followed to the interface along any field there.", "check_against_measurements": {"summary": "The barriers were compared with published measurements on 249 pairs, whatever face was measured and with a pair's two barriers related by its measured gap, and were 0.45 eV off for electrons and 0.53 for holes (root mean square), with the largest misses on wide gaps. Their differences between two substrates under one metal beat predicting none, though for electrons only narrowly without the gaps of over 5 eV, but those between two metals on one substrate didn't: they were 0.44 eV off against 0.38, though 70% of those measured at 0.2 eV or more had the right sign. The works were compared with those of 62 pairs, mostly from liquid drops on ceramics or glass and then raised by 28% (the median by which the solid metals' calculated surface energies exceed their liquids' measured surface tensions), and were 0.76 J/m² too high on average, most of all on nitrides, SiC and diamond, and their differences were worse than predicting none (1.04 against 0.54 J/m²). The dipole is unchecked. Where two metals' barriers were calculated to differ by 0.65 eV or more, the measured difference was typically a third of that, so a ranking of metals is the calculation's, and may not hold in real contacts. The 25 electron barriers that were calculated at 0.6 eV or less, with 1.5 eV or more for holes, were 0.5 eV too low on average. About a fifth of the library was added after this comparison: most of its magnets, ordered alloys and semimetals, every crystal of over 24 atoms, and those with Pr, Nd or a noble gas. Eleven electron barriers with those metals, seven of them Cr's, were then 0.77 eV off, or 0.43 without Cr on BN, which was 2.2 eV too low. Three more were stopped unfinished.", "properties": {"electron barrier": {"bar": "missed, with an error in a change of substrate of 0.63 eV, against a bar of 0.40 and 1.31 for predicting no change", "least_change_taken_as_resolved": "0.65 eV"}, "hole barrier": {"bar": "missed, with an error in a change of substrate of 0.80 eV, against a bar of 0.40 and 1.71 for predicting no change", "least_change_taken_as_resolved": "0.8 eV"}}, "failed": {"a barrier's change between two metals on one substrate": "an error of 0.44 eV, against a bar of 0.40 and 0.38 for predicting no change", "work of separation": "an error in a change of 1.04 J/m², against a bar of 0.45 and 0.54 for predicting no change"}}, "warnings": ["Nothing tests how far the two crystals would react in time, or whether this interface could be grown. Other faces, endings or oxygen contents can give very different values."], "caution": "Some of these results are doubtful; see the notes after them.", "substrate": {"formula": "LaAlO3", "space_group": "R-3c", "lattice_lengths_A": [5.35, 5.35, 13.066], "face": "(11-20)", "cells_in_the_ending": 1, "outer_planes_before_relaxing": "O₂, La₂Al₂O at 1.2 Å, O at 1.4 Å, O₄ at 2.6 Å (the cut goes through a plane of O₄, and leaves it partly filled, with O₂)", "on_the_relaxed_bare_face": "each element's outermost atom lies at a depth of 0.0 Å for O, 0.9 Å for La and 1.1 Å for Al", "hse06_gap_eV": 5.24, "r2scan_rvv10_gap_without_spin_orbit_coupling_eV": 4.34, "spin_orbit_coupling_included": true, "bare_ionisation_energy_eV": 7.54, "bare_electron_affinity_eV": 2.3}, "film": {"formula": "Au", "space_group": "Fm-3m", "lattice_lengths_A": [4.112, 4.112, 4.112], "face": "(111)", "cells_in_the_ending": 1, "outer_planes_before_relaxing": "Au, Au at 2.4 Å", "note": "The lattice lengths are the unstrained crystal's, and the bare levels the strained film's.", "bare_work_function_eV": 5.25}, "fit": "11 cells of Au(111) on 2 of LaAlO₃(11-20), with [2-31] along [2-201], in 80.7 Å² and 195 atoms; the film is strained by +3.2% and −2.9% in the plane and −0.2% along its normal", "values": {"electron_barrier_eV": 2.04, "hole_barrier_eV": 3.21, "work_of_separation_J_per_m2": 0.82, "shortest_distance_across_A": 2.33, "interface_dipole_eV": 0.92}, "standard_errors": {}, "definitions": {"electron_barrier_eV": "The substrate's conduction edge less the Fermi level.", "hole_barrier_eV": "The Fermi level less the substrate's valence edge.", "work_of_separation_J_per_m2": "The energy to part the interface into two relaxed slabs, with the film still strained.", "shortest_distance_across_A": "The shortest distance between an atom of the substrate and one of the film.", "interface_dipole_eV": "How far joining raises the film's levels against the substrate's, from where a common vacuum level puts them."}, "search": ["the learned potential PET-MAD, with D3's dispersion, relaxed 32 placings of 3 pairs of endings, and has a work of separation of 0.81 J/m² for this one", "LaAlO₃ ends, before relaxing and in one cell of its face, in O₂, La₂Al₂O at 1.2 Å, O at 1.4 Å, O₄ at 2.6 Å (the cut goes through a plane of O₄, and leaves it partly filled, with O₂)"], "other_endings": ["in the same DFT with LaAlO₃ ending in O₂, La₂Al₂O at 1.4 Å, O at 1.6 Å, O₄ at 2.8 Å (the cut goes through a plane of O₄, and leaves it partly filled, with O₂), which ranks 0.11 J/m² behind: electron barrier 1.96 eV, hole barrier 3.28 eV, dipole +0.89 eV and work of separation 0.81 J/m², with a bare ionisation energy of 7.64 eV for LaAlO₃ and Au–O nearest across (its joined cell's furthest atom, of O, moved 0.57 Å)", "in the same DFT with LaAlO₃ ending in O₂, La₂Al₂O at 1.4 Å, O at 1.6 Å, O₄ at 2.8 Å (the cut goes through a plane of O₄, and leaves it partly filled, with O₂), which ranks 0.13 J/m² behind: electron barrier 2.19 eV, hole barrier 3.05 eV, dipole +0.86 eV and work of separation 0.84 J/m², with a bare ionisation energy of 7.44 eV for LaAlO₃ and Au–O nearest across (its joined cell's furthest atom, of O, moved 0.44 Å)"], "bonding": "shortest distance across 2.33 Å (Au–O, the film's atom first); contacts within 1.17 times their covalent radii and 0.7 Å of both atoms' shortest: Au–O 5.0 per nm² at 2.33–2.35 Å, Au–La 3.7 per nm² at 3.18–3.51 Å", "structure": {"cell_A": [[-0.02, 7.558, 0.0], [-10.679, 0.0, 0.0], [0.0, 0.0, 43.2]], "symbols": "O O O La La Al Al O O O O O O La La Al Al O O O O O O La La Al Al O O O O O O La La Al Al O O O O O O La La Al Al O O O O O O La La Al Al O O O O O O La La Al Al O O O O O O La La Al Al O O O O O O La La Al Al O O O O O O La La Al Al O O O O O O La La Al Al O O O O O O La La Al Al O O O O O O La La Al Al O O O O O O La La Al Al O O O Au Au Au Au Au Au Au Au Au Au Au Au Au Au Au Au Au Au Au Au Au Au Au Au Au Au Au Au Au Au Au Au Au Au Au Au Au Au Au Au Au Au Au Au Au Au Au Au Au Au Au Au Au Au Au", "substrate_atoms": 140, "positions_from_the_learned_potential_A": [[-3.68, 3.76, 6.67], [-1.68, 0.02, 6.68], [-10.69, 5.67, 7.58], [-2.69, 5.67, 7.6], [-2.68, 1.89, 7.64], [-0.23, 7.54, 7.77], [-10.48, 3.8, 7.77], [-10.68, 1.89, 7.7], [-1.45, 3.82, 8.78], [-3.92, 7.51, 8.78], [-1.21, 7.5, 9.28], [-4.16, 3.83, 9.27], [-2.67, 1.89, 10.26], [-10.68, 1.89, 10.37], [-10.69, 5.67, 10.39], [-2.68, 3.77, 10.36], [-2.67, 0.01, 10.36], [-2.69, 5.67, 10.45], [-4.12, 0.08, 11.58], [-1.23, 3.7, 11.58], [-3.88, 3.69, 11.84], [-1.47, 0.09, 11.84], [-0.02, 5.67, 12.89], [-2.68, 5.67, 13.04], [-2.67, 1.89, 13.04], [-0.02, 7.56, 13.04], [-0.01, 3.78, 13.04], [-0.01, 1.89, 13.19], [-1.42, 3.89, 14.3], [-3.95, 7.45, 14.3], [-1.28, 7.45, 14.45], [-4.09, 3.89, 14.45], [-2.67, 1.89, 15.56], [-0.01, 1.89, 15.71], [-0.02, 5.67, 15.71], [-2.68, 3.78, 15.71], [-2.69, 7.56, 15.71], [-2.68, 5.67, 15.87], [-4.08, 0.11, 16.98], [-1.27, 3.67, 16.98], [-3.94, 3.67, 17.13], [-1.41, 0.11, 17.13], [-0.02, 5.67, 18.24], [-2.68, 5.67, 18.39], [-2.67, 1.89, 18.39], [-0.02, 7.56, 18.39], [-0.01, 3.78, 18.39], [-0.01, 1.89, 18.54], [-1.47, 3.86, 19.59], [-3.9, 7.47, 19.59], [-1.24, 7.48, 19.85], [-4.13, 3.85, 19.85], [-2.67, 1.89, 20.99], [-10.68, 1.89, 21.04], [-0.02, 5.67, 21.06], [-2.67, 3.79, 21.07], [-2.7, 7.55, 21.07], [-2.69, 5.67, 21.17], [-4.16, 0.06, 22.16], [-1.19, 3.73, 22.16], [-3.88, 3.74, 22.64], [-1.47, 0.03, 22.65], [-0.03, 5.66, 23.66], [-2.69, 5.67, 23.81], [-2.67, 1.89, 23.81], [-5.19, 0.02, 23.65], [-0.16, 3.76, 23.65], [-5.35, 1.9, 23.78], [-1.64, 3.78, 24.72], [-3.73, 7.56, 24.73], [-9.02, 3.76, 6.67], [-7.02, 0.02, 6.68], [-5.35, 5.67, 7.58], [-8.03, 5.67, 7.6], [-8.02, 1.89, 7.64], [-5.57, 7.54, 7.77], [-5.14, 3.8, 7.77], [-5.34, 1.89, 7.7], [-6.79, 3.82, 8.78], [-9.26, 7.51, 8.78], [-6.55, 7.5, 9.28], [-9.5, 3.83, 9.27], [-8.01, 1.89, 10.26], [-5.34, 1.89, 10.37], [-5.35, 5.67, 10.39], [-8.02, 3.77, 10.36], [-8.01, 0.01, 10.36], [-8.03, 5.67, 10.45], [-9.46, 0.08, 11.58], [-6.57, 3.7, 11.58], [-9.22, 3.69, 11.84], [-6.81, 0.09, 11.84], [-5.35, 5.67, 12.89], [-8.02, 5.67, 13.04], [-8.01, 1.89, 13.04], [-5.36, 7.56, 13.04], [-5.35, 3.78, 13.04], [-5.34, 1.89, 13.19], [-6.76, 3.89, 14.3], [-9.29, 7.45, 14.3], [-6.62, 7.45, 14.45], [-9.43, 3.89, 14.45], [-8.01, 1.89, 15.56], [-5.34, 1.89, 15.71], [-5.35, 5.67, 15.71], [-8.02, 3.78, 15.71], [-8.03, 7.56, 15.71], [-8.02, 5.67, 15.87], [-9.42, 0.11, 16.98], [-6.61, 3.67, 16.98], [-9.28, 3.67, 17.13], [-6.75, 0.11, 17.13], [-5.35, 5.67, 18.24], [-8.02, 5.67, 18.39], [-8.01, 1.89, 18.39], [-5.36, 7.56, 18.39], [-5.35, 3.78, 18.39], [-5.34, 1.89, 18.54], [-6.81, 3.86, 19.59], [-9.24, 7.47, 19.59], [-6.58, 7.48, 19.86], [-9.47, 3.86, 19.86], [-8.01, 1.89, 20.98], [-5.35, 1.89, 21.04], [-5.35, 5.67, 21.06], [-8.01, 3.79, 21.07], [-8.04, 7.55, 21.07], [-8.02, 5.67, 21.17], [-9.5, 0.04, 22.16], [-6.53, 3.73, 22.16], [-9.22, 3.73, 22.67], [-6.82, 0.05, 22.67], [-5.34, 5.68, 23.65], [-8.03, 5.67, 23.79], [-8.01, 1.89, 23.87], [-10.53, 0.01, 23.63], [-5.5, 3.78, 23.63], [-0.01, 1.88, 23.78], [-6.94, 3.83, 24.74], [-9.12, 7.52, 24.74], [-4.42, 7.03, 36.53], [-4.1, 5.41, 34.11], [-5.73, 5.86, 31.74], [-4.46, 6.96, 29.39], [-4.17, 5.29, 27.01], [-6.35, 1.53, 36.53], [-6.05, 7.47, 34.11], [-7.65, 0.36, 31.74], [-6.37, 1.45, 29.4], [-6.11, 7.41, 26.92], [-5.39, 4.28, 36.53], [-5.07, 2.66, 34.11], [-6.69, 3.11, 31.74], [-5.42, 4.21, 29.4], [-5.1, 2.55, 27.0], [-9.26, 0.84, 36.53], [-8.96, 6.78, 34.11], [-10.59, 7.23, 31.74], [-9.3, 0.77, 29.41], [-9.04, 6.68, 26.99], [-8.3, 3.59, 36.53], [-7.98, 1.97, 34.11], [-9.6, 2.42, 31.74], [-8.33, 3.53, 29.4], [-8.0, 1.88, 27.09], [-7.33, 6.34, 36.53], [-7.01, 4.72, 34.11], [-8.64, 5.17, 31.74], [-7.37, 6.27, 29.33], [-7.02, 4.66, 26.99], [-1.49, 0.15, 36.53], [-1.19, 6.09, 34.11], [-2.82, 6.54, 31.74], [-1.53, 0.1, 29.37], [-1.19, 6.03, 26.99], [-0.53, 2.9, 36.53], [-0.21, 1.28, 34.11], [-1.83, 1.73, 31.74], [-0.54, 2.86, 29.38], [-0.26, 1.23, 27.0], [-10.24, 5.65, 36.53], [-9.92, 4.03, 34.11], [-0.87, 4.48, 31.74], [-10.26, 5.59, 29.37], [-9.92, 3.93, 26.92], [-3.44, 2.22, 36.53], [-3.12, 0.6, 34.11], [-4.74, 1.05, 31.74], [-3.45, 2.16, 29.35], [-3.16, 0.48, 27.01], [-2.48, 4.96, 36.53], [-2.15, 3.34, 34.11], [-3.78, 3.8, 31.74], [-2.5, 4.91, 29.38], [-2.19, 3.28, 27.01]], "relaxed_positions_A": [[-3.68, 3.76, 6.67], [-1.68, 0.02, 6.68], [-10.69, 5.67, 7.58], [-2.69, 5.67, 7.6], [-2.68, 1.89, 7.64], [-0.23, 7.54, 7.77], [-10.48, 3.8, 7.77], [-10.68, 1.89, 7.7], [-1.45, 3.82, 8.78], [-3.92, 7.51, 8.78], [-1.21, 7.5, 9.28], [-4.16, 3.83, 9.27], [-2.67, 1.89, 10.26], [-10.68, 1.89, 10.37], [-10.69, 5.67, 10.39], [-2.68, 3.77, 10.36], [-2.67, 0.01, 10.36], [-2.69, 5.67, 10.45], [-4.12, 0.08, 11.58], [-1.23, 3.7, 11.58], [-3.88, 3.69, 11.84], [-1.47, 0.09, 11.84], [-0.02, 5.67, 12.89], [-2.68, 5.67, 13.04], [-2.67, 1.89, 13.04], [-0.02, 7.56, 13.04], [-0.01, 3.78, 13.04], [-0.01, 1.89, 13.19], [-1.42, 3.89, 14.3], [-3.95, 7.45, 14.3], [-1.28, 7.45, 14.45], [-4.09, 3.89, 14.45], [-2.67, 1.89, 15.56], [-0.01, 1.89, 15.71], [-0.02, 5.67, 15.71], [-2.68, 3.78, 15.71], [-2.69, 7.56, 15.71], [-2.68, 5.67, 15.87], [-4.08, 0.11, 16.98], [-1.27, 3.67, 16.98], [-3.94, 3.67, 17.13], [-1.41, 0.11, 17.13], [-0.02, 5.67, 18.24], [-2.68, 5.67, 18.39], [-2.67, 1.89, 18.39], [-0.02, 7.56, 18.39], [-0.01, 3.78, 18.39], [-0.01, 1.89, 18.54], [-1.48, 3.87, 19.59], [-3.9, 7.47, 19.59], [-1.24, 7.48, 19.87], [-4.13, 3.86, 19.87], [-2.68, 1.89, 21.0], [-10.68, 1.89, 21.06], [-0.02, 5.66, 21.07], [-2.67, 3.79, 21.08], [-2.7, 7.55, 21.08], [-2.69, 5.67, 21.19], [-4.17, 0.06, 22.18], [-1.18, 3.72, 22.18], [-3.88, 3.75, 22.66], [-1.47, 0.03, 22.66], [-0.04, 5.66, 23.67], [-2.69, 5.67, 23.83], [-2.68, 1.89, 23.81], [-5.19, 0.02, 23.68], [-0.16, 3.76, 23.68], [-5.34, 1.91, 23.78], [-1.65, 3.77, 24.74], [-3.73, 7.56, 24.75], [-9.02, 3.76, 6.67], [-7.02, 0.02, 6.68], [-5.35, 5.67, 7.58], [-8.03, 5.67, 7.6], [-8.02, 1.89, 7.64], [-5.57, 7.54, 7.77], [-5.14, 3.8, 7.77], [-5.34, 1.89, 7.7], [-6.79, 3.82, 8.78], [-9.26, 7.51, 8.78], [-6.55, 7.5, 9.28], [-9.5, 3.83, 9.27], [-8.01, 1.89, 10.26], [-5.34, 1.89, 10.37], [-5.35, 5.67, 10.39], [-8.02, 3.77, 10.36], [-8.01, 0.01, 10.36], [-8.03, 5.67, 10.45], [-9.46, 0.08, 11.58], [-6.57, 3.7, 11.58], [-9.22, 3.69, 11.84], [-6.81, 0.09, 11.84], [-5.35, 5.67, 12.89], [-8.02, 5.67, 13.04], [-8.01, 1.89, 13.04], [-5.36, 7.56, 13.04], [-5.35, 3.78, 13.04], [-5.34, 1.89, 13.19], [-6.76, 3.89, 14.3], [-9.29, 7.45, 14.3], [-6.62, 7.45, 14.45], [-9.43, 3.89, 14.45], [-8.01, 1.89, 15.56], [-5.34, 1.89, 15.71], [-5.35, 5.67, 15.71], [-8.02, 3.78, 15.71], [-8.03, 7.56, 15.71], [-8.02, 5.67, 15.87], [-9.42, 0.11, 16.98], [-6.61, 3.67, 16.98], [-9.28, 3.67, 17.13], [-6.75, 0.11, 17.13], [-5.35, 5.67, 18.24], [-8.02, 5.67, 18.39], [-8.01, 1.89, 18.39], [-5.36, 7.56, 18.39], [-5.35, 3.78, 18.39], [-5.34, 1.89, 18.54], [-6.82, 3.87, 19.59], [-9.23, 7.47, 19.59], [-6.58, 7.48, 19.87], [-9.47, 3.86, 19.87], [-8.01, 1.89, 20.99], [-5.35, 1.89, 21.06], [-5.35, 5.67, 21.07], [-8.01, 3.79, 21.08], [-8.04, 7.55, 21.08], [-8.02, 5.67, 21.19], [-9.5, 0.04, 22.17], [-6.53, 3.74, 22.17], [-9.21, 3.73, 22.69], [-6.82, 0.05, 22.69], [-5.33, 5.68, 23.67], [-8.03, 5.67, 23.8], [-8.02, 1.89, 23.9], [-10.53, 0.0, 23.65], [-5.5, 3.78, 23.65], [-0.01, 1.87, 23.79], [-6.93, 3.83, 24.76], [-9.12, 7.51, 24.76], [-4.44, 7.1, 36.46], [-4.11, 5.49, 34.04], [-5.74, 5.94, 31.67], [-4.47, 6.97, 29.32], [-4.18, 5.25, 26.98], [-6.36, 1.61, 36.46], [-6.06, 7.55, 34.04], [-7.67, 0.44, 31.67], [-6.36, 1.46, 29.34], [-6.15, 7.39, 26.81], [-5.4, 4.36, 36.46], [-5.08, 2.74, 34.04], [-6.7, 3.19, 31.67], [-5.43, 4.22, 29.34], [-5.08, 2.49, 26.93], [-9.27, 0.92, 36.46], [-8.97, 6.86, 34.04], [-10.6, 7.31, 31.67], [-9.31, 0.79, 29.37], [-9.05, 6.66, 26.95], [-8.31, 3.67, 36.46], [-7.99, 2.05, 34.04], [-9.61, 2.5, 31.67], [-8.33, 3.55, 29.34], [-8.0, 1.86, 27.08], [-7.35, 6.42, 36.46], [-7.02, 4.8, 34.04], [-8.65, 5.25, 31.67], [-7.36, 6.29, 29.27], [-7.0, 4.64, 26.95], [-1.51, 0.23, 36.46], [-1.2, 6.17, 34.04], [-2.83, 6.62, 31.67], [-1.53, 0.12, 29.31], [-1.17, 6.02, 26.95], [-0.54, 2.98, 36.46], [-0.22, 1.36, 34.04], [-1.85, 1.81, 31.67], [-0.54, 2.89, 29.32], [-0.27, 1.23, 26.95], [-10.26, 5.73, 36.46], [-9.94, 4.11, 34.04], [-0.88, 4.56, 31.67], [-10.26, 5.61, 29.31], [-9.88, 3.91, 26.82], [-3.45, 2.3, 36.46], [-3.13, 0.68, 34.04], [-4.76, 1.13, 31.67], [-3.45, 2.19, 29.28], [-3.12, 0.43, 26.96], [-2.49, 5.04, 36.46], [-2.17, 3.42, 34.04], [-3.79, 3.87, 31.67], [-2.5, 4.94, 29.33], [-2.21, 3.27, 26.96]], "largest_force_eV_per_A": 0.024}, "notes_on_the_results": {"known_limit": "Against measurements of liquid metals on crystals with a gap, this method's works of separation did worse than predicting no change. They are those of ideal, clean faces, and can be many times the measured ones, above all on diamond, SiC and nitrides. ", "warnings": ["LaAlO₃'s bare levels, and so the dipole, are those of its partly filled plane, and may be far from a real surface's. So may the line-up, where the crystals hardly bond."]}, "run_times": ["structure search with the learned potential PET-MAD and D3 (195 atoms): 528 s on 16 vCPUs (AMD EPYC).", "r²SCAN+rVV10 potentials and edges of a bulk crystal in our DFT code (10 atoms): 9 s on 16 vCPUs (Intel Xeon).", "HSE06 band edges of a bulk crystal in our DFT code (10 atoms): 6 s on 16 vCPUs (AMD EPYC).", "r²SCAN+rVV10 relaxation of a slab in our DFT code, 7 runs (55 to 195 atoms): 73 to 915 s each on 16 vCPUs (AMD EPYC, Intel Xeon).", "r²SCAN+rVV10 single point of a slab in our DFT code, 7 runs (55 to 195 atoms): 97 to 702 s each on 16 vCPUs (AMD EPYC, Intel Xeon)."]}